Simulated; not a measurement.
{"reaction": "SiH2Cl2 + Si2Cl6 → SiHCl2SiCl3 + SiHCl3", "what": "Silylation in the gas: H on Si changes places with SiCl3 on the Si of Si2Cl6.", "about": "One reaction of two uncharged molecules in the gas. The first is a precursor for atomic layer or chemical vapour deposition, a fragment of one or the product of its earlier exchanges, and the other a co-reactant, etchant, by-product or radical that it may meet. Such reactions run where doses overlap, and are only analogues of those on a surface. The reaction was listed by rule, so the same pair may react faster in another way, and its molecules may never have been made. Each is taken as a monomer, though some, such as BH3 and many of Al's, dimerise. Formulas show which atoms are joined, and no multiple bonds.", "method": {"program": "PySCF 2.15.1, in Gaussian basis sets with density fitting. Elements beyond Kr have scalar-relativistic core potentials, and lighter ones no relativity.", "search": "The learned potential OrbMol-v2 searched each molecule's shapes, conformers and spins. It sought the path from random guesses with the bonds half made, and by drawing the free molecules together, and followed each saddle down on both sides. Isomers of one complex are taken to interconvert freely.", "structures": "The lowest few forms of each molecule and the lowest path's saddles were relaxed in ωB97X-D3(BJ), in def2-TZVP with def2-SVP on C and H. So were that path's intermediates, and the reactants' complex and the deepest one where the potential binds them by over 34 kJ/mol, in one whole spin. That functional also gave the harmonic vibrations (by finite differences), the dipoles, the Mayer bond orders and the Hirshfeld charges, whose free atoms are spherical, spin-restricted Hartree–Fock ones.", "energies": "Single points on those structures in def2-TZVPD, with no counterpoise correction. ωB97M-V is the main method, and each molecule has the spin that is lowest in it. Open shells are unrestricted, and so is a singlet saddle, pair's complex or molecule with a partly filled d shell, where ωB97X-D3(BJ) finds that lower. Those states were tested for stability only in that functional, from which the others start. The d⁰ molecules of Cr, Ru and Os were tested too, unless a doubt says otherwise, but are taken as open shells only where all four functionals prefer that by 8 kJ/mol or more, since exact exchange favours it. Other singlet molecules are restricted and untested. r²SCAN has no exact exchange, and usually puts barriers too low. Spin–orbit coupling is left out, but for the levels of free O, OH and halogen atoms, which are from separate first-order PBE0 runs in our DFT code.", "CCSD(T)": "On restricted Hartree–Fock orbitals with a frozen core, in def2-TZVPP, plus MP2's change on going to def2-QZVPP. It isn't extrapolated to a complete basis. Transition metals' outer s and p shells, and the d shells of Ga to Br and In to I, are correlated in these valence bases with no counterpoise correction, which overbinds their saddles and complexes (by up to 26 kJ/mol, or 39%, in a few tests in MP2).", "thermal_terms": "Ideal gases at 1 bar, of rigid rotors with unscaled harmonic vibrations, each in one conformer. The entropy of modes under about 100 cm⁻¹ is damped by Grimme's formula. All the methods share these terms.", "rates": "Transition-state theory from the free reactants over each saddle, with Eckart's tunnelling. That is in series with their meeting, as hard spheres 5 Å across, and with the products' parting, by detailed balance with such a meeting (or for a single product, with its falling apart at kT/h). They're forward rates, in the limit of high pressure, with any complex in a steady state. An error of 10 kJ/mol changes one eightfold at 300 °C. The shared entropies' error can be tenfold too, and isn't in the spread."}, "known_errors": ["Against measurements on small molecules, ωB97M-V missed three of our five marks. Its reaction enthalpies are off by 7 kJ/mol on average (8%) in 27 cases with no transition metal, which passed, and by 20 (24%) in 14 with one, which missed. Its 16 rates of abstraction are off threefold on average, which passed. Its 12 other rates are off twentyfold, and their changes between like cases by 106%, which missed. The worst are its only two of transition metals: Ti(NMe2)4 with NH3 is ten million times too slow, for no known reason, and Fe(CO)4 with H2, which changes spin, 20,000 times too fast. Its 20 activation energies are off by 7 kJ/mol (42%), which missed. In that order CCSD(T), which lacks that Ti case, is off by 6%, 16%, elevenfold, eightfold and 21%. Four more cases have no calculated rate. Nearly all the rates are of silanes and germanes, and none is of Mo, W, Ru, Rh or Ir, nor of an exchange between centres, a silylation, an addition to an oxo or a transfer of O.", "In 47 random cases with a rate, most of them small, a separate search from other random starts gave one over ten times higher in 1 (2%), by 300,000 times, and over ten times lower in 2.", "DFT refines only the potential's lowest saddle for a stage, unless that fails. "], "molecules": {"SiH2Cl2": {"spin": "singlet", "reacting_bonds": ["Si–H 1.47 Å, order 0.94"], "charges_e": ["Si +0.35"], "dipole_D": 1.23, "symmetry_number": 2}, "Si2Cl6": {"spin": "singlet", "reacting_bonds": ["Si–Si 2.31 Å, order 0.90"], "charges_e": ["Si +0.24"], "dipole_D": 0.0, "symmetry_number": 6}, "SiHCl2SiCl3": {"spin": "singlet", "reacting_bonds": ["Si–Si 2.31 Å, order 0.90"], "charges_e": ["Si +0.25"], "dipole_D": 0.9, "symmetry_number": 1}, "SiHCl3": {"spin": "singlet", "reacting_bonds": ["Si–H 1.47 Å, order 0.94"], "charges_e": ["Si +0.35"], "dipole_D": 0.83, "symmetry_number": 3}}, "reaction_enthalpy_at_298_K_kJ_mol": {"ωB97M-V": 1.1, "PW6B95-D3(BJ)": 1.1, "PBE0-D3(BJ)": 1.2, "r²SCAN-D4": 1.1, "CCSD(T)": 0.8, "range": "0.4 kJ/mol, of values near zero", "signs": "too near zero to tell"}, "of_which_zero_point_kJ_mol": 0.7, "reaction_entropy_at_298_K_J_mol_K": 14.8, "ωB97M-V_reaction_free_energy_at_1_bar_kJ_mol": {"100 °C": -4.6, "200 °C": -6.2, "300 °C": -7.9, "400 °C": -9.6}, "paths": [{"whole_spin": "singlet", "tries": 192, "path": "The lowest found. A lower one may exist.", "stages": [{"saddle_between": "the reactants' complex and the products' complex, by descents in DFT", "imaginary_mode_cm-1": "206i", "enthalpy_over_the_free_reactants_at_298_K_kJ_mol": {"ωB97M-V": 269.9, "PW6B95-D3(BJ)": 249.5, "PBE0-D3(BJ)": 249.6, "r²SCAN-D4": 258.8, "CCSD(T)": 286.0, "range": "36.5 kJ/mol, 14% of their mean size", "signs": "agree"}, "of_which_zero_point_kJ_mol": 3.9, "entropy_at_298_K_J_mol_K": -182.9, "parting": ["Si–H 1.63 Å, order 0.42", "Si–Si 2.79 Å, order 0.42"], "forming": ["Si–Si 2.74 Å, order 0.43", "Si–H 1.57 Å, order 0.49"], "other_bonds_between_the_two": ["Si–Si 2.60 Å, order 0.37"], "charge_on_the_first_reactants_atoms_e": 0.06, "structure_Å": "Cl 0.00 0.00 0.00; Si 0.87 1.64 -0.77; H 1.54 1.01 -2.11; H 1.16 2.82 0.06; Cl -0.48 2.43 -2.11; Cl 4.31 -0.28 -1.95; Si 3.09 1.31 -2.09; Cl 2.87 1.44 -4.14; Cl 3.59 3.22 -1.64; Si 3.06 0.83 0.66; Cl 2.13 1.68 2.29; Cl 3.06 -1.19 1.03; Cl 5.01 1.44 0.88"}]}], "rates": {"°C": [100, 200, 300, 400], "log10_rate_constant_cm3_per_molecule_and_s": {"ωB97M-V": [-53.8, -45.6, -40.3, -36.5], "PW6B95-D3(BJ)": [-50.9, -43.4, -38.4, -34.9], "PBE0-D3(BJ)": [-50.9, -43.4, -38.4, -34.9], "r²SCAN-D4": [-52.2, -44.4, -39.3, -35.7], "CCSD(T)": [-56.0, -47.4, -41.8, -37.8], "range": [5.1, 4.0, 3.4, 2.9]}, "ωB97M-V_log10_chance_per_collision": [-44.2, -36.1, -30.8, -27.1], "ωB97M-V_limited_at_300_°C_by": "a saddle", "ωB97M-V_tunnelling_factor_at_the_highest_saddle": [1.0, 1.0, 1.0, 1.0]}, "run_times": ["search over shapes, conformers and spins, with the learned potential OrbMol-v2, 4 runs (5 to 8 atoms): 13 to 23 s each on 4 vCPUs (AMD EPYC, Intel Xeon).", "ωB97X-D3(BJ) relaxations and vibrations, and single points in four functionals, in PySCF (5 atoms): 66 s on 4 vCPUs (AMD EPYC).", "ωB97X-D3(BJ) relaxations and vibrations, and single points in four functionals, in PySCF, 3 runs (5 to 8 atoms): 83 to 576 s each on 8 vCPUs (AMD EPYC, Intel Xeon).", "search for a reaction's path, with the learned potential OrbMol-v2, 2 runs (13 atoms): 292 to 928 s each on 16 vCPUs (AMD EPYC).", "ωB97X-D3(BJ) saddle search and vibrations, and single points in four functionals, in PySCF (13 atoms): 5,139 s on 16 vCPUs (AMD EPYC).", "CCSD(T) in a triple-zeta basis, and MP2 in that and a quadruple-zeta one, in PySCF (13 atoms): 9,036 s on 32 vCPUs (AMD EPYC).", "CCSD(T) in a triple-zeta basis, and MP2 in that and a quadruple-zeta one, in PySCF, 2 runs (5 atoms): 63 to 143 s each on 4 vCPUs (AMD EPYC).", "CCSD(T) in a triple-zeta basis, and MP2 in that and a quadruple-zeta one, in PySCF, 2 runs (8 atoms): 1,014 to 1,452 s each on 16 vCPUs (AMD EPYC)."]}